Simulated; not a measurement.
{"formula": "ScZr3Ru4", "space_group": "R-3m", "property": "plasma frequency and Fermi velocity", "method": {"name": "r²SCAN", "program": "The DFT code and BoltzTraP2 26.3.1", "known_error": "In our tests on 28 metals, its plasma frequencies missed the measured ones by 13% in the median and were mostly too high, most of all in the magnets Fe and FeSn, at 1.7 and 2.6 times the measured."}, "notes": ["BoltzTraP2 interpolated the bands from 396 irreducible k-points. The sums over the Fermi surface are at 300 K, without spin–orbit coupling. The plasma frequency is Drude's, unscreened. All electrons are taken to have one mean free path λ, which isn't calculated. Correlations that make electrons heavier are left out."], "values": {"plasma_frequency_eV": 5.2, "rms_fermi_velocity_1e5_m_per_s": 8.23, "resistivity_times_mean_free_path_1e-16_ohm_m2": 15.8, "lowest_plasma_frequency_eV": 5.19, "highest_plasma_frequency_eV": 5.21, "resistivity_times_mean_free_path_along_best_axis_1e-16_ohm_m2": 15.7, "resistivity_times_mean_free_path_along_worst_axis_1e-16_ohm_m2": 15.8}, "structure": {"cell": {"a": 4.591, "c": 22.471}, "sites": [["Sc", "3a", 0, 0, 0], ["Zr", "3b", 0, 0, 0.5], ["Zr", "6c", 0, 0, 0.2518], ["Ru", "6c", 0, 0, 0.1258], ["Ru", "6c", 0, 0, 0.3759]], "relaxed_in": "r²SCAN", "starting_structure": "a guess, made by putting other elements into another crystal's structure, and relaxing or resizing it with learned potentials"}, "ground_state": {"method": "r²SCAN", "program": "dft", "energy_above_hull_meV_per_atom": 0, "magnetic_order": "none"}, "notes_on_the_results": {"notes": ["The plasma frequency is 5.19 eV in the ab plane and 5.21 along c, with a root mean square of 5.20. On their own k-mesh, these sums have 0.26 states per eV and atom at the Fermi level.", "The resistivity times λ is 15.8 × 10⁻¹⁶ Ω m² in the ab plane and 15.7 along c, with a harmonic mean of 15.8."]}, "run_times": {"this_property": ["r²SCAN single point with band energies, 2 runs (8 atoms, 392 k-points): 13 s (bands at 58 k-points) and 20 s (bands at 144 k-points) on 4 vCPUs (AMD EPYC).", "r²SCAN single point with band energies, 3 runs (8 atoms, 392 k-points): from 10 s to 14 s (both of those: bands at 320 k-points) on 16 vCPUs (AMD EPYC), summing to 35 s.", "BoltzTraP2, band interpolation and Boltzmann transport, 3 runs (8 atoms, 3 bands): from 7 s (58 irreducible k-points) to 8 s (396 irreducible k-points) on 4 vCPUs (AMD EPYC), summing to 22 s.", "Together these used 13 vCPU-minutes."]}}